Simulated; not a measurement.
{"material": "Pnma Ca₂SiO₄(010) on Fm-3m HfO₂(110)", "family": "junctions of semiconductors and insulators", "design": {"substrate": "HfO2 Fm-3m", "film": "Ca2SiO4", "fit": 1}, "method": "One abrupt interface between two stoichiometric slabs in vacuum, at 0 K, with the film strained to the substrate. Indices are on the axes of each space group's standard setting. Each crystal was relaxed beforehand in r²SCAN+rVV10 in VASP. The learned potential PET-MAD ranked its faces and endings, and with D3 chose the arrangement, and but for magnetic metals and some other magnets set the film's thinning and inner displacements and each slab's far face, which DFT holds as they are. r²SCAN+rVV10 in our DFT code (PAW, 480 eV, dipole correction) relaxed up to 6 Å on each side of the interface, and the same atoms of each slab alone, for up to three pairs of endings. The values are those of the pair with the highest work of separation less the cost of its two cuts, which is the potential's less what the bare slabs gain in DFT. Band edges are those of the unstrained bulk crystals in HSE06, plus any spin–orbit shift from r²SCAN in VASP, lined up by the atoms' potentials in each slab's middle, and followed to the interface along any field there.", "check_against_measurements": {"summary": "The valence offsets were compared with published measurements on 103 pairs, whatever face was measured, and the conduction offsets on 40, many of them derived from measured gaps. They were 0.91 and 0.93 eV off (root mean square). Half of the valence offsets were within 0.38 eV, but 19 missed by over 1 eV, and the worst by 3.9 eV. Sorted afterwards, those with a face that is said to be made neutral by a partly filled plane, or with a warning of a field, did no better than predicting no change, and those with a gap of over 6 eV were about 1.2 eV off. The work and the dipole are unchecked. About a fifth of the library was added after this comparison: most of its magnets, ordered alloys and semimetals, every crystal of over 24 atoms, and those with Pr, Nd or a noble gas.", "properties": {"valence offset": {"bar": "missed, with a mean error in a change of 0.92 eV, against a bar of 0.35 and 1.76 for predicting no change", "least_change_taken_as_resolved": "0.95 eV"}, "conduction offset": {"bar": "missed, with a mean error in a change of 0.70 eV, against a bar of 0.35 and 1.42 for predicting no change", "least_change_taken_as_resolved": "0.95 eV"}}}, "known_limit": "Our DFT code often warns that a k-mesh, which is shifted off Γ, lacks the crystal's symmetry. For 107 bulk crystals with that warning, the HSE06 gaps were within 0.1 eV of VASP's. Its effect on the slabs is untested.", "warnings": ["Only those faces of Ca₂SiO₄ that have small cells were tried, so it may have one of lower energy.", "Nothing tests how far the two crystals would react in time, or whether this interface could be grown. Other faces, endings or oxygen contents can give very different values."], "caution": "Some of these results are doubtful; see the notes after them.", "substrate": {"formula": "HfO2", "space_group": "Fm-3m", "lattice_lengths_A": [5.038, 5.038, 5.038], "face": "(110)", "cells_in_the_ending": 1, "outer_planes_before_relaxing": "HfO₂, HfO₂ at 1.8 Å", "on_the_relaxed_bare_face": "each element's outermost atom lies at a depth of 0.0 Å for O and 0.3 Å for Hf", "hse06_gap_eV": 5.43, "r2scan_rvv10_gap_without_spin_orbit_coupling_eV": 4.29, "spin_orbit_coupling_included": true, "bare_ionisation_energy_eV": 6.61, "bare_electron_affinity_eV": 1.18}, "film": {"formula": "Ca2SiO4", "space_group": "Pnma", "lattice_lengths_A": [11.174, 6.745, 5.072], "face": "(010)", "cells_in_the_ending": 1, "outer_planes_before_relaxing": "Ca, O₂ at 0.4 Å, Ca₂Si₂O₄ at 1.7 Å (the cut goes through a plane of Ca₂, and leaves it partly filled, with Ca)", "on_the_relaxed_bare_face": "each element's outermost atom lies at a depth of 0.0 Å for Ca, 0.0 Å for O and 1.4 Å for Si", "note": "The lattice lengths are the unstrained crystal's, and the bare levels the strained film's.", "hse06_gap_eV": 5.93, "r2scan_rvv10_gap_without_spin_orbit_coupling_eV": 4.7, "spin_orbit_coupling_included": false, "bare_ionisation_energy_eV": 6.33, "bare_electron_affinity_eV": 0.4}, "fit": "1 cell of Ca₂SiO₄(010) on 3 of HfO₂(110), with [001] along [001], in 53.8 Å² and 183 atoms; the film is strained by −0.7% and −4.3% in the plane and +2.3% along its normal", "values": {"valence_offset_eV": -0.45, "conduction_offset_eV": 0.05, "work_of_separation_J_per_m2": 1.93, "shortest_distance_across_A": 2.01, "interface_dipole_eV": -0.73, "alignment": "between types I and II, as the two conduction edges are nearly level"}, "standard_errors": {}, "definitions": {"valence_offset_eV": "The film's valence edge less the substrate's.", "conduction_offset_eV": "The film's conduction edge less the substrate's.", "work_of_separation_J_per_m2": "The energy to part the interface into two relaxed slabs, with the film still strained.", "shortest_distance_across_A": "The shortest distance between an atom of the substrate and one of the film.", "interface_dipole_eV": "How far joining raises the film's levels against the substrate's, from where a common vacuum level puts them."}, "search": ["the learned potential PET-MAD, with D3's dispersion, relaxed 32 placings, and has a work of separation of 1.99 J/m² for this one", "HfO₂ ends, before relaxing and in one cell of its face, in HfO₂, HfO₂ at 1.8 Å", "Ca₂SiO₄ ends, before relaxing and in one cell of its face, in Ca, O₂ at 0.4 Å, Ca₂Si₂O₄ at 1.7 Å (the cut goes through a plane of Ca₂, and leaves it partly filled, with Ca)"], "other_endings": [], "bonding": "shortest distance across 2.01 Å (O–Hf, the film's atom first); contacts within 1.17 times their covalent radii and 0.7 Å of both atoms' shortest: O–Hf 5.6 per nm² at 2.01–2.27 Å, Ca–O 7.4 per nm² at 2.21–2.52 Å", "structure": {"cell_A": [[0.0, 5.038, 0.0], [-10.687, 0.0, 0.0], [0.0, 0.0, 53.76]], "symbols": "Hf O O Hf O O Hf O O Hf O O Hf O O Hf O O Hf O O Hf O O Hf O O Hf O O Hf O O Hf O O Hf O O Hf O O Hf O O Hf O O Hf O O Hf O O Hf O O Hf O O Hf O O Hf O O Hf O O Hf O O Hf O O Hf O O Hf O O Hf O O Hf O O Hf O O Hf O O Hf O O Hf O O Ca O O Ca Ca Si Si O O O O O O Ca Ca O O Ca Ca Si Si O O O O O O Ca Ca O O Ca Ca Si Si O O O O O O Ca Ca O O Ca Ca Si Si O O O O O O Ca Ca O O Ca Ca Si Si O O O O O O Ca Ca O O Ca Ca Si Si O O O O O O Ca", "substrate_atoms": 99, "positions_from_the_learned_potential_A": [[-3.56, 5.03, 7.37], [-5.34, 1.21, 7.11], [-5.34, 3.82, 7.11], [-5.34, 2.52, 8.76], [-3.56, 3.76, 8.93], [-7.12, 1.26, 8.93], [-7.13, 0.0, 10.79], [-5.34, 1.26, 10.71], [-5.34, 3.78, 10.71], [-5.34, 2.52, 12.5], [-7.12, 3.78, 12.5], [-3.56, 1.26, 12.5], [-7.12, 0.0, 14.28], [-5.34, 1.26, 14.28], [-5.34, 3.78, 14.28], [-5.34, 2.52, 16.06], [-7.12, 3.78, 16.06], [-7.12, 1.26, 16.06], [-7.12, 0.0, 17.84], [-5.34, 1.26, 17.84], [-5.34, 3.78, 17.84], [-5.34, 2.52, 19.62], [-7.12, 3.78, 19.62], [-7.12, 1.26, 19.62], [-7.18, 5.03, 21.31], [-5.36, 1.16, 21.42], [-5.38, 3.68, 21.44], [-5.3, 2.34, 23.12], [-6.84, 3.61, 23.76], [-7.33, 1.2, 23.11], [-7.32, 0.15, 24.9], [-5.39, 1.09, 24.86], [-4.35, 3.8, 26.2], [-10.69, 5.03, 7.37], [-1.78, 1.21, 7.11], [-1.78, 3.82, 7.11], [-1.78, 2.52, 8.76], [-10.69, 3.76, 8.93], [-3.56, 1.26, 8.93], [-3.56, 0.0, 10.79], [-1.78, 1.26, 10.71], [-1.78, 3.78, 10.71], [-1.78, 2.52, 12.5], [-3.56, 3.78, 12.5], [-0.0, 1.26, 12.5], [-3.56, 0.0, 14.28], [-1.78, 1.26, 14.28], [-1.78, 3.78, 14.28], [-1.78, 2.52, 16.06], [-3.56, 3.78, 16.06], [-3.56, 1.26, 16.06], [-3.56, 0.0, 17.84], [-1.78, 1.26, 17.84], [-1.78, 3.78, 17.84], [-1.78, 2.52, 19.62], [-3.56, 3.78, 19.62], [-3.56, 1.26, 19.62], [-3.53, 5.0, 21.43], [-1.74, 1.2, 21.41], [-1.86, 3.71, 21.45], [-1.76, 2.6, 23.34], [-3.69, 3.74, 23.35], [-3.5, 1.24, 23.15], [-3.36, 5.03, 25.02], [-1.7, 1.33, 24.88], [-1.66, 3.88, 25.0], [-7.12, 5.03, 7.37], [-8.91, 1.21, 7.11], [-8.91, 3.82, 7.11], [-8.9, 2.52, 8.76], [-7.12, 3.76, 8.93], [-10.69, 1.26, 8.93], [-0.0, 0.0, 10.79], [-8.91, 1.26, 10.71], [-8.91, 3.78, 10.71], [-8.91, 2.52, 12.5], [0.0, 3.78, 12.5], [-7.12, 1.26, 12.5], [0.0, 0.0, 14.28], [-8.91, 1.26, 14.28], [-8.91, 3.78, 14.28], [-8.91, 2.52, 16.06], [0.0, 3.78, 16.06], [0.0, 1.26, 16.06], [0.0, 0.0, 17.84], [-8.91, 1.26, 17.84], [-8.91, 3.78, 17.84], [-8.91, 2.52, 19.62], [0.0, 3.78, 19.62], [0.0, 1.26, 19.62], [-0.04, 0.04, 21.4], [-8.95, 0.97, 21.17], [-8.64, 3.51, 21.59], [-8.91, 2.67, 23.49], [-10.67, 3.9, 23.17], [-10.54, 1.38, 23.2], [-0.04, 0.17, 24.95], [-8.93, 1.42, 25.22], [-9.01, 3.96, 25.08], [-0.95, 3.97, 46.65], [-3.23, 3.75, 46.16], [-9.64, 2.73, 46.62], [-8.07, 4.12, 45.31], [-2.94, 1.66, 44.87], [-10.09, 1.95, 45.27], [-4.59, 3.98, 45.22], [-6.03, 3.3, 45.56], [-0.91, 2.56, 45.0], [-10.22, 0.32, 45.37], [-4.81, 0.52, 45.03], [-9.19, 2.52, 44.02], [-4.16, 3.19, 43.8], [-6.02, 1.78, 43.71], [-0.29, 4.16, 43.44], [-2.15, 0.55, 43.08], [-7.69, 0.08, 43.15], [-3.53, 4.1, 41.81], [-8.78, 1.76, 41.75], [-1.47, 1.27, 41.78], [-6.86, 4.57, 41.83], [-5.41, 0.29, 41.88], [-10.65, 0.59, 41.75], [-1.37, 2.88, 41.82], [-6.76, 2.96, 41.79], [-7.58, 0.15, 40.48], [-2.24, 0.65, 40.48], [-0.45, 4.18, 40.08], [-5.8, 1.66, 40.08], [-4.01, 3.17, 39.68], [-9.35, 2.68, 39.68], [-8.12, 4.28, 38.36], [-2.78, 1.56, 38.36], [-10.09, 2.04, 38.36], [-4.74, 3.8, 38.35], [-6.24, 3.11, 38.35], [-0.89, 2.73, 38.36], [-10.2, 0.42, 38.36], [-4.83, 0.38, 38.36], [-9.35, 2.67, 37.03], [-4.01, 3.18, 37.03], [-5.79, 1.66, 36.63], [-0.45, 4.18, 36.63], [-2.24, 0.65, 36.23], [-7.58, 0.15, 36.23], [-3.47, 4.08, 34.9], [-8.81, 1.77, 34.91], [-1.51, 1.29, 34.91], [-6.85, 4.56, 34.9], [-5.36, 0.22, 34.9], [-0.02, 0.6, 34.9], [-1.39, 2.9, 34.9], [-6.76, 2.95, 34.9], [-7.58, 0.15, 33.58], [-2.24, 0.65, 33.58], [-0.45, 4.18, 33.18], [-5.8, 1.66, 33.18], [-4.01, 3.17, 32.78], [-9.35, 2.68, 32.78], [-8.21, 4.3, 31.55], [-2.73, 1.56, 31.36], [-10.08, 2.05, 31.42], [-4.77, 3.83, 31.5], [-6.3, 3.22, 31.58], [-0.85, 2.81, 31.36], [-10.22, 0.44, 31.46], [-4.83, 0.41, 31.49], [-9.26, 2.59, 30.11], [-4.12, 3.08, 30.19], [-6.16, 1.72, 29.97], [-0.2, 4.2, 29.51], [-1.9, 0.61, 29.27], [-7.87, 0.13, 29.36], [-3.37, 4.12, 28.29], [-8.88, 1.76, 27.71], [-1.6, 1.35, 27.82], [-6.8, 4.56, 28.28], [-5.36, 0.17, 28.61], [-0.23, 0.63, 27.16], [-1.34, 2.91, 28.07], [-6.85, 2.95, 28.12], [-7.22, 0.31, 26.9], [-3.0, 1.0, 27.0], [-5.17, 1.85, 26.91]], "relaxed_positions_A": [[-3.56, 5.03, 7.37], [-5.34, 1.21, 7.11], [-5.34, 3.82, 7.11], [-5.34, 2.52, 8.76], [-3.56, 3.76, 8.93], [-7.12, 1.26, 8.93], [-7.13, 0.0, 10.79], [-5.34, 1.26, 10.71], [-5.34, 3.78, 10.71], [-5.34, 2.52, 12.5], [-7.12, 3.78, 12.5], [-3.56, 1.26, 12.5], [-7.12, 0.0, 14.28], [-5.34, 1.26, 14.28], [-5.34, 3.78, 14.28], [-5.34, 2.52, 16.06], [-7.12, 3.78, 16.06], [-7.12, 1.26, 16.06], [-7.12, 0.0, 17.84], [-5.34, 1.26, 17.84], [-5.34, 3.78, 17.84], [-5.34, 2.52, 19.62], [-7.12, 3.78, 19.62], [-7.12, 1.26, 19.62], [-7.18, 5.02, 21.33], [-5.36, 1.12, 21.44], [-5.38, 3.64, 21.42], [-5.31, 2.34, 23.11], [-6.85, 3.67, 23.67], [-7.33, 1.25, 23.1], [-7.32, 0.18, 24.88], [-5.39, 1.11, 24.85], [-4.37, 3.82, 26.2], [-10.69, 5.03, 7.37], [-1.78, 1.21, 7.11], [-1.78, 3.82, 7.11], [-1.78, 2.52, 8.76], [-10.69, 3.76, 8.93], [-3.56, 1.26, 8.93], [-3.56, 0.0, 10.79], [-1.78, 1.26, 10.71], [-1.78, 3.78, 10.71], [-1.78, 2.52, 12.5], [-3.56, 3.78, 12.5], [0.0, 1.26, 12.5], [-3.56, 0.0, 14.28], [-1.78, 1.26, 14.28], [-1.78, 3.78, 14.28], [-1.78, 2.52, 16.06], [-3.56, 3.78, 16.06], [-3.56, 1.26, 16.06], [-3.56, 0.0, 17.84], [-1.78, 1.26, 17.84], [-1.78, 3.78, 17.84], [-1.78, 2.52, 19.62], [-3.56, 3.78, 19.62], [-3.56, 1.26, 19.62], [-3.52, 5.0, 21.44], [-1.74, 1.15, 21.4], [-1.86, 3.67, 21.45], [-1.76, 2.61, 23.35], [-3.71, 3.78, 23.34], [-3.49, 1.28, 23.14], [-3.37, 5.04, 25.02], [-1.7, 1.34, 24.89], [-1.67, 3.9, 24.99], [-7.12, 5.03, 7.37], [-8.91, 1.21, 7.11], [-8.91, 3.82, 7.11], [-8.9, 2.52, 8.76], [-7.12, 3.76, 8.93], [-10.69, 1.26, 8.93], [-0.0, 0.0, 10.79], [-8.91, 1.26, 10.71], [-8.91, 3.78, 10.71], [-8.91, 2.52, 12.5], [0.0, 3.78, 12.5], [-7.12, 1.26, 12.5], [0.0, 0.0, 14.28], [-8.91, 1.26, 14.28], [-8.91, 3.78, 14.28], [-8.91, 2.52, 16.06], [0.0, 3.78, 16.06], [0.0, 1.26, 16.06], [0.0, 0.0, 17.84], [-8.91, 1.26, 17.84], [-8.91, 3.78, 17.84], [-8.91, 2.52, 19.62], [0.0, 3.78, 19.62], [0.0, 1.26, 19.62], [-0.03, 0.03, 21.4], [-8.94, 0.96, 21.17], [-8.68, 3.51, 21.57], [-8.92, 2.69, 23.49], [-10.67, 3.92, 23.18], [-10.55, 1.4, 23.19], [-0.04, 0.19, 24.95], [-8.93, 1.45, 25.22], [-9.01, 3.98, 25.08], [-0.95, 3.98, 46.66], [-3.23, 3.76, 46.17], [-9.64, 2.73, 46.62], [-8.08, 4.13, 45.32], [-2.94, 1.66, 44.87], [-10.1, 1.95, 45.28], [-4.59, 3.99, 45.22], [-6.04, 3.3, 45.56], [-0.92, 2.56, 45.01], [-10.22, 0.32, 45.38], [-4.81, 0.52, 45.04], [-9.2, 2.53, 44.03], [-4.17, 3.19, 43.8], [-6.02, 1.78, 43.72], [-0.3, 4.16, 43.45], [-2.16, 0.56, 43.08], [-7.7, 0.08, 43.15], [-3.53, 4.11, 41.81], [-8.78, 1.77, 41.76], [-1.48, 1.27, 41.78], [-6.87, 4.58, 41.83], [-5.42, 0.3, 41.88], [-10.66, 0.6, 41.76], [-1.37, 2.89, 41.82], [-6.77, 2.96, 41.79], [-7.59, 0.16, 40.48], [-2.25, 0.66, 40.49], [-0.46, 4.19, 40.08], [-5.81, 1.67, 40.08], [-4.02, 3.18, 39.68], [-9.35, 2.68, 39.68], [-8.13, 4.29, 38.36], [-2.79, 1.56, 38.36], [-10.09, 2.04, 38.36], [-4.75, 3.81, 38.36], [-6.24, 3.11, 38.36], [-0.9, 2.73, 38.36], [-10.21, 0.43, 38.36], [-4.84, 0.39, 38.36], [-9.36, 2.68, 37.04], [-4.02, 3.18, 37.03], [-5.8, 1.67, 36.63], [-0.46, 4.19, 36.63], [-2.25, 0.66, 36.23], [-7.59, 0.16, 36.24], [-3.48, 4.09, 34.91], [-8.82, 1.77, 34.91], [-1.51, 1.29, 34.91], [-6.86, 4.57, 34.91], [-5.36, 0.23, 34.91], [-0.02, 0.6, 34.91], [-1.4, 2.91, 34.91], [-6.76, 2.95, 34.91], [-7.59, 0.16, 33.58], [-2.25, 0.66, 33.59], [-0.46, 4.19, 33.18], [-5.81, 1.67, 33.18], [-4.02, 3.18, 32.78], [-9.35, 2.68, 32.78], [-8.21, 4.31, 31.55], [-2.74, 1.57, 31.39], [-10.09, 2.05, 31.43], [-4.78, 3.83, 31.5], [-6.31, 3.22, 31.59], [-0.85, 2.82, 31.36], [-10.23, 0.44, 31.47], [-4.85, 0.42, 31.49], [-9.26, 2.59, 30.11], [-4.13, 3.09, 30.19], [-6.17, 1.73, 29.97], [-0.19, 4.21, 29.51], [-1.89, 0.62, 29.28], [-7.88, 0.14, 29.34], [-3.36, 4.13, 28.3], [-8.89, 1.76, 27.72], [-1.6, 1.37, 27.83], [-6.8, 4.57, 28.27], [-5.36, 0.18, 28.61], [-0.23, 0.64, 27.16], [-1.34, 2.93, 28.07], [-6.85, 2.96, 28.11], [-7.21, 0.31, 26.89], [-3.0, 1.01, 27.0], [-5.18, 1.86, 26.91]], "largest_force_eV_per_A": 0.024}, "notes_on_the_results": {"warnings": ["Ca₂SiO₄'s bare levels, and so the dipole, are those of its partly filled plane, and may be far from a real surface's. So may the line-up, where the crystals hardly bond.", "The joined cell has rearranged, moving an atom of O in HfO₂ by 1.6 Å, and another search could end elsewhere.", "The crystals have begun to react or mix, and the values include that. These atoms have lost at least half of their shortest bonds to their own crystal, and are bonded to the other: 1 O of HfO₂ (from Hf to Ca)."]}, "run_times": ["structure search with the learned potential PET-MAD and D3 (183 atoms): 562 s on 16 vCPUs (AMD EPYC).", "r²SCAN+rVV10 potentials and edges of a bulk crystal in our DFT code, 2 runs (3 to 28 atoms): 7 to 15 s each on 16 vCPUs (AMD EPYC, Intel Xeon).", "HSE06 band edges of a bulk crystal in our DFT code (3 atoms): 8 s on 16 vCPUs (Intel Xeon).", "HSE06 band edges of a bulk crystal in our DFT code (28 atoms): 21 s on 60 vCPUs (AMD EPYC).", "r²SCAN+rVV10 relaxation of a slab in our DFT code, 3 runs (84 to 183 atoms): 88 to 883 s each on 16 vCPUs (AMD EPYC, Intel Xeon).", "r²SCAN+rVV10 single point of a slab in our DFT code, 3 runs (84 to 183 atoms): 48 to 191 s each on 16 vCPUs (AMD EPYC, Intel Xeon)."]}